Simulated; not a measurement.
{"series": "Selective deposition: MoF₆ [molybdenum hexafluoride] on a layer of each inhibitor on bare W(110)", "what_changes": "the inhibitor", "about": "These values are gathered from the members' own records, and the series may have further members that aren't given here. A pair of members is compared in the methods that have both. The methods disagree on it if two put it in opposite orders, each by more than any stated margin, and it's otherwise too close to tell if one is within that margin. Signs are counted likewise. A percentage is null where the mean size is within the margin. Agreement between methods doesn't show that they're right.", "quantities": [{"quantity": "the whole precursor's adsorption energy on the full layer, in eV", "methods_and_checks": ["Plane-wave PAW DFT on slabs in the DFT code. Learned potentials proposed the structures, r²SCAN+rVV10 converged them, and any other method is a single point on those. Energies have no zero-point terms. Each member has the fastest of its searched reactions, by transition-state theory at 250 °C and 10 Pa, so the sort can change along the series. A product can fall back until its by-product leaves, or until a further step uses it up, which is assumed to take a second. An H atom that splits off an arriving molecule on a metal is assumed not to return. The layer is one packing in a small periodic cell, on an ideal slab, and a missing molecule repeats in every cell. A real layer has a range of gaps, and boundaries and dirt, and can spread aside to make room. A co-reactant can also change it, as by hydrolysing a silane's remaining ligands. So these numbers don't say whether a real film grows. No barrier in a layer has been checked against a measurement. Forty cases on layers were searched again, from another seed and with twice the effort. In r²SCAN+rVV10, 76 bound states moved by 0.06 eV on average (5% of the binding), and three were lower by 0.2 to 0.9 eV. 126 reactions' tops moved by 0.15 eV (13% of their mean distance from the gas's level): 12 were lower by 0.2 to 1.3 eV, and 14 higher by 0.2 to 1.0. So the fastest rate at 250 °C moved over a hundredfold on 17 of 75 faces. Both searches share their potentials and their rules for sites, and can miss the same path. These are calculated steps on ideal slabs, and no forecast of whether or where a film grows, even where the methods agree. A rule that we built on such steps called 22 of 50 published cases of selective deposition rightly (44%), where always saying “no selectivity” gets 25."], "members": [{"member": "AcOH [acetic acid]", "note": "It's held by a transfer of charge, with no bond, and so this depends on its coverage.", "r²SCAN+rVV10": -1.72, "rev-vdW-DF2": -1.46, "optB88-vdW": -1.64}, {"member": "BuPO₃H₂ [butylphosphonic acid]", "note": "It's held by a transfer of charge, with no bond, and so this depends on its coverage.", "r²SCAN+rVV10": -2.12, "rev-vdW-DF2": -1.71, "optB88-vdW": -1.97}, {"member": "BuSH [butanethiol]", "note": "It's held by a transfer of charge, with no bond, and so this depends on its coverage.", "r²SCAN+rVV10": -1.67, "rev-vdW-DF2": -1.34, "optB88-vdW": -1.56}, {"member": "EtOH [ethanol]", "note": "It binds more strongly beyond a barrier to its entry. It's held by a transfer of charge, with no bond, and so this depends on its coverage.", "r²SCAN+rVV10": -1.91, "rev-vdW-DF2": -1.59, "optB88-vdW": -1.81}, {"member": "Hacac [acetylacetone (enol)]", "note": "It binds more strongly beyond a barrier to its entry. It's held by a transfer of charge, with no bond, and so this depends on its coverage.", "r²SCAN+rVV10": -1.43, "rev-vdW-DF2": -1.13, "optB88-vdW": -1.37}, {"member": "Si(nPr)(OMe)₃ [trimethoxy(propyl)silane]", "note": "It's held by a transfer of charge, with no bond, and so this depends on its coverage.", "r²SCAN+rVV10": -2.29, "rev-vdW-DF2": -1.9, "optB88-vdW": -2.21}, {"member": "SiMe₂(NMe₂)₂ [bis(dimethylamino)dimethylsilane]", "r²SCAN+rVV10": -3.2, "rev-vdW-DF2": -2.18, "optB88-vdW": -2.54}, {"member": "SiMe₃(NMe₂) [(dimethylamino)trimethylsilane]", "r²SCAN+rVV10": -2.62, "rev-vdW-DF2": -1.82, "optB88-vdW": -2.12}, {"member": "aniline", "r²SCAN+rVV10": -2.54, "rev-vdW-DF2": -1.82, "optB88-vdW": -2.14}, {"member": "butanal", "note": "It's held by a transfer of charge, with no bond, and so this depends on its coverage.", "r²SCAN+rVV10": -1.17, "rev-vdW-DF2": -0.89, "optB88-vdW": -1.15}, {"member": "hexyne [3-hexyne]", "note": "It's held by a transfer of charge, with no bond, and so this depends on its coverage.", "r²SCAN+rVV10": -1.33, "rev-vdW-DF2": -1.1, "optB88-vdW": -1.3}, {"member": "pyridine", "note": "It's held by a transfer of charge, with no bond, and so this depends on its coverage.", "r²SCAN+rVV10": -2.16, "rev-vdW-DF2": -1.77, "optB88-vdW": -2.03}], "agreement": {"margin": 0.1, "all methods": {"on_each_member's_sign": {"agree": 12, "disagree": 0}, "on_each_pair's_order": {"agree": 58, "disagree": 0, "too_close_to_tell": 8}}, "rev-vdW-DF2 against r²SCAN+rVV10": {"on_each_member's_sign": {"agree": 12, "disagree": 0}, "on_each_pair's_order": {"agree": 58, "disagree": 0, "too_close_to_tell": 8}, "mean_difference": 0.454, "mean_absolute_difference_as_percent_of_the_mean_size": 22.6, "mean_absolute_difference_in_changes_between_members_as_percent_of_their_mean_size": 37.7}, "optB88-vdW against r²SCAN+rVV10": {"on_each_member's_sign": {"agree": 12, "disagree": 0}, "on_each_pair's_order": {"agree": 59, "disagree": 0, "too_close_to_tell": 7}, "mean_difference": 0.193, "mean_absolute_difference_as_percent_of_the_mean_size": 9.6, "mean_absolute_difference_in_changes_between_members_as_percent_of_their_mean_size": 30.6}}}, {"quantity": "the energy of the fastest reaction's top on the full layer, from the reactants, in eV", "methods_and_checks": ["Plane-wave PAW DFT on slabs in the DFT code. Learned potentials proposed the structures, r²SCAN+rVV10 converged them, and any other method is a single point on those. Energies have no zero-point terms. Each member has the fastest of its searched reactions, by transition-state theory at 250 °C and 10 Pa, so the sort can change along the series. A product can fall back until its by-product leaves, or until a further step uses it up, which is assumed to take a second. An H atom that splits off an arriving molecule on a metal is assumed not to return. The layer is one packing in a small periodic cell, on an ideal slab, and a missing molecule repeats in every cell. A real layer has a range of gaps, and boundaries and dirt, and can spread aside to make room. A co-reactant can also change it, as by hydrolysing a silane's remaining ligands. So these numbers don't say whether a real film grows. No barrier in a layer has been checked against a measurement. Forty cases on layers were searched again, from another seed and with twice the effort. In r²SCAN+rVV10, 76 bound states moved by 0.06 eV on average (5% of the binding), and three were lower by 0.2 to 0.9 eV. 126 reactions' tops moved by 0.15 eV (13% of their mean distance from the gas's level): 12 were lower by 0.2 to 1.3 eV, and 14 higher by 0.2 to 1.0. So the fastest rate at 250 °C moved over a hundredfold on 17 of 75 faces. Both searches share their potentials and their rules for sites, and can miss the same path. These are calculated steps on ideal slabs, and no forecast of whether or where a film grows, even where the methods agree. A rule that we built on such steps called 22 of 50 published cases of selective deposition rightly (44%), where always saying “no selectivity” gets 25."], "members": [{"member": "AcOH [acetic acid]", "note": "[C₂H₃O₂]* + MoF₆ → F* + [C₂H₃O₂]MoF₅*, where the inhibitor's group is in square brackets.", "r²SCAN+rVV10": 1.45, "rev-vdW-DF2": 2.08, "optB88-vdW": 1.78}, {"member": "BuPO₃H₂ [butylphosphonic acid]", "note": "[C₄H₁₀O₃P]H* + MoF₆ → [C₄H₁₀O₃P]MoF₅* + HF, where the inhibitor's group is in square brackets. The single point of the reaction's top lies 0.66 eV below the run that made its structure, so the two are probably in different electronic states. Somewhere on its path other bonds changed too, or an inhibitor was pushed up.", "r²SCAN+rVV10": -1.03, "rev-vdW-DF2": -0.43, "optB88-vdW": -0.8}, {"member": "BuSH [butanethiol]", "note": "MoF₆ → MoF₅* + F*, where the product has changes beyond this equation (1 of the inhibitors' C–S bonds parted, 1 Mo–C bond formed with an inhibitor's C and 1 Mo–S bond formed with an inhibitor's S). Its top is a constrained structure, and no saddle. Somewhere on its path inhibitors have moved across the face, with no barrier calculated for that. Somewhere on its path other bonds changed too, or an inhibitor was pushed up.", "r²SCAN+rVV10": 0.16, "rev-vdW-DF2": 0.94, "optB88-vdW": 0.59}, {"member": "EtOH [ethanol]", "note": "MoF₆ → MoF₅* + F*. Its top is a constrained structure, and no saddle.", "r²SCAN+rVV10": -1.25, "rev-vdW-DF2": -0.56, "optB88-vdW": -0.98}, {"member": "Hacac [acetylacetone (enol)]", "note": "MoF₆ → MoF₆*, between the inhibitors. Its top is a constrained structure, and no saddle. Somewhere on its path inhibitors have moved across the face, with no barrier calculated for that.", "r²SCAN+rVV10": -0.64, "rev-vdW-DF2": -0.26, "optB88-vdW": -0.62}, {"member": "Si(nPr)(OMe)₃ [trimethoxy(propyl)silane]", "note": "MoF₆ → its products* (Mo–F parted). It's taken to have no barrier, which DFT didn't test. Somewhere on its path inhibitors have moved across the face, with no barrier calculated for that."}, {"member": "SiMe₂(NMe₂)₂ [bis(dimethylamino)dimethylsilane]", "note": "MoF₆ → its products* (Mo–F parted). It's taken to have no barrier, which DFT didn't test. Somewhere on its path inhibitors have moved across the face, with no barrier calculated for that."}, {"member": "SiMe₃(NMe₂) [(dimethylamino)trimethylsilane]", "note": "MoF₆ → MoF₅* + F*. Somewhere on its path inhibitors have moved across the face, with no barrier calculated for that.", "r²SCAN+rVV10": -3.72, "rev-vdW-DF2": -2.91, "optB88-vdW": -3.19}, {"member": "aniline", "note": "MoF₆ → MoF₅* + F*. Its top is a constrained structure, and no saddle.", "r²SCAN+rVV10": -2.13, "rev-vdW-DF2": -1.51, "optB88-vdW": -1.8}, {"member": "butanal", "note": "[C₄H₇O]* + MoF₆ → F* + [C₄H₇O]MoF₅*, where the inhibitor's group is in square brackets. Its top is a constrained structure, and no saddle.", "r²SCAN+rVV10": -0.82, "rev-vdW-DF2": -0.13, "optB88-vdW": -0.44}, {"member": "hexyne [3-hexyne]", "note": "MoF₆ → MoF₅* + F*. Its top is a constrained structure, and no saddle. Its product has a MoF₅ with no bond to the face or the layer. Whether that would stay wasn't calculated. The single point of the reaction's top lies 0.53 eV below the run that made its structure, so the two are probably in different electronic states.", "r²SCAN+rVV10": -0.99, "rev-vdW-DF2": -0.39, "optB88-vdW": -0.66}, {"member": "pyridine", "note": "MoF₆ → MoF₅* + F*. Its top is a constrained structure, and no saddle. Somewhere on its path inhibitors have moved across the face, with no barrier calculated for that. Somewhere on its path other bonds changed too, or an inhibitor was pushed up.", "r²SCAN+rVV10": -0.8, "rev-vdW-DF2": -0.22, "optB88-vdW": -0.56}], "agreement": {"margin": 0.1, "all methods": {"on_each_member's_sign": {"agree": 10, "disagree": 0}, "on_each_pair's_order": {"agree": 39, "disagree": 1, "too_close_to_tell": 5}}, "rev-vdW-DF2 against r²SCAN+rVV10": {"on_each_member's_sign": {"agree": 10, "disagree": 0}, "on_each_pair's_order": {"agree": 41, "disagree": 1, "too_close_to_tell": 3}, "mean_difference": 0.638, "mean_absolute_difference_as_percent_of_the_mean_size": 49.1, "mean_absolute_difference_in_changes_between_members_as_percent_of_their_mean_size": 9.0}, "optB88-vdW against r²SCAN+rVV10": {"on_each_member's_sign": {"agree": 10, "disagree": 0}, "on_each_pair's_order": {"agree": 39, "disagree": 1, "too_close_to_tell": 5}, "mean_difference": 0.309, "mean_absolute_difference_as_percent_of_the_mean_size": 23.8, "mean_absolute_difference_in_changes_between_members_as_percent_of_their_mean_size": 10.3}}}, {"quantity": "the whole precursor's adsorption energy on the layer with one molecule missing, in eV", "methods_and_checks": ["Plane-wave PAW DFT on slabs in the DFT code. Learned potentials proposed the structures, r²SCAN+rVV10 converged them, and any other method is a single point on those. Energies have no zero-point terms. Each member has the fastest of its searched reactions, by transition-state theory at 250 °C and 10 Pa, so the sort can change along the series. A product can fall back until its by-product leaves, or until a further step uses it up, which is assumed to take a second. An H atom that splits off an arriving molecule on a metal is assumed not to return. The layer is one packing in a small periodic cell, on an ideal slab, and a missing molecule repeats in every cell. A real layer has a range of gaps, and boundaries and dirt, and can spread aside to make room. A co-reactant can also change it, as by hydrolysing a silane's remaining ligands. So these numbers don't say whether a real film grows. No barrier in a layer has been checked against a measurement. Forty cases on layers were searched again, from another seed and with twice the effort. In r²SCAN+rVV10, 76 bound states moved by 0.06 eV on average (5% of the binding), and three were lower by 0.2 to 0.9 eV. 126 reactions' tops moved by 0.15 eV (13% of their mean distance from the gas's level): 12 were lower by 0.2 to 1.3 eV, and 14 higher by 0.2 to 1.0. So the fastest rate at 250 °C moved over a hundredfold on 17 of 75 faces. Both searches share their potentials and their rules for sites, and can miss the same path. These are calculated steps on ideal slabs, and no forecast of whether or where a film grows, even where the methods agree. A rule that we built on such steps called 22 of 50 published cases of selective deposition rightly (44%), where always saying “no selectivity” gets 25."], "members": [{"member": "AcOH [acetic acid]", "note": "It's held by a transfer of charge, with no bond, and so this depends on its coverage.", "r²SCAN+rVV10": -1.99, "rev-vdW-DF2": -1.58, "optB88-vdW": -1.81}, {"member": "BuPO₃H₂ [butylphosphonic acid]", "r²SCAN+rVV10": -3.85, "rev-vdW-DF2": -2.75, "optB88-vdW": -3.23}, {"member": "BuSH [butanethiol]", "r²SCAN+rVV10": -3.65, "rev-vdW-DF2": -2.58, "optB88-vdW": -2.86}, {"member": "EtOH [ethanol]", "note": "It's held by a transfer of charge, with no bond, and so this depends on its coverage.", "r²SCAN+rVV10": -2.08, "rev-vdW-DF2": -1.59, "optB88-vdW": -1.81}, {"member": "Hacac [acetylacetone (enol)]", "r²SCAN+rVV10": -3.96, "rev-vdW-DF2": -3.18, "optB88-vdW": -3.42}, {"member": "Si(nPr)(OMe)₃ [trimethoxy(propyl)silane]", "r²SCAN+rVV10": -4.17, "rev-vdW-DF2": -3.26, "optB88-vdW": -3.62}, {"member": "SiMe₂(NMe₂)₂ [bis(dimethylamino)dimethylsilane]", "r²SCAN+rVV10": -3.95, "rev-vdW-DF2": -3.08, "optB88-vdW": -3.32}, {"member": "SiMe₃(NMe₂) [(dimethylamino)trimethylsilane]", "r²SCAN+rVV10": -4.11, "rev-vdW-DF2": -3.2, "optB88-vdW": -3.54}, {"member": "aniline", "r²SCAN+rVV10": -4.85, "rev-vdW-DF2": -4.02, "optB88-vdW": -4.27}, {"member": "butanal", "r²SCAN+rVV10": -3.48, "rev-vdW-DF2": -2.55, "optB88-vdW": -2.89}, {"member": "hexyne [3-hexyne]", "r²SCAN+rVV10": -3.46, "rev-vdW-DF2": -2.57, "optB88-vdW": -2.95}, {"member": "pyridine", "note": "It's held by a transfer of charge, with no bond, and so this depends on its coverage. ", "r²SCAN+rVV10": -1.97, "rev-vdW-DF2": -1.6, "optB88-vdW": -1.87}], "agreement": {"margin": 0.1, "all methods": {"on_each_member's_sign": {"agree": 12, "disagree": 0}, "on_each_pair's_order": {"agree": 55, "disagree": 0, "too_close_to_tell": 11}}, "rev-vdW-DF2 against r²SCAN+rVV10": {"on_each_member's_sign": {"agree": 12, "disagree": 0}, "on_each_pair's_order": {"agree": 55, "disagree": 0, "too_close_to_tell": 11}, "mean_difference": 0.797, "mean_absolute_difference_as_percent_of_the_mean_size": 23.0, "mean_absolute_difference_in_changes_between_members_as_percent_of_their_mean_size": 25.8}, "optB88-vdW against r²SCAN+rVV10": {"on_each_member's_sign": {"agree": 12, "disagree": 0}, "on_each_pair's_order": {"agree": 57, "disagree": 0, "too_close_to_tell": 9}, "mean_difference": 0.494, "mean_absolute_difference_as_percent_of_the_mean_size": 14.3, "mean_absolute_difference_in_changes_between_members_as_percent_of_their_mean_size": 21.0}}}, {"quantity": "the energy of the fastest reaction's top on the layer with one molecule missing, from the reactants, in eV", "methods_and_checks": ["Plane-wave PAW DFT on slabs in the DFT code. Learned potentials proposed the structures, r²SCAN+rVV10 converged them, and any other method is a single point on those. Energies have no zero-point terms. Each member has the fastest of its searched reactions, by transition-state theory at 250 °C and 10 Pa, so the sort can change along the series. A product can fall back until its by-product leaves, or until a further step uses it up, which is assumed to take a second. An H atom that splits off an arriving molecule on a metal is assumed not to return. The layer is one packing in a small periodic cell, on an ideal slab, and a missing molecule repeats in every cell. A real layer has a range of gaps, and boundaries and dirt, and can spread aside to make room. A co-reactant can also change it, as by hydrolysing a silane's remaining ligands. So these numbers don't say whether a real film grows. No barrier in a layer has been checked against a measurement. Forty cases on layers were searched again, from another seed and with twice the effort. In r²SCAN+rVV10, 76 bound states moved by 0.06 eV on average (5% of the binding), and three were lower by 0.2 to 0.9 eV. 126 reactions' tops moved by 0.15 eV (13% of their mean distance from the gas's level): 12 were lower by 0.2 to 1.3 eV, and 14 higher by 0.2 to 1.0. So the fastest rate at 250 °C moved over a hundredfold on 17 of 75 faces. Both searches share their potentials and their rules for sites, and can miss the same path. These are calculated steps on ideal slabs, and no forecast of whether or where a film grows, even where the methods agree. A rule that we built on such steps called 22 of 50 published cases of selective deposition rightly (44%), where always saying “no selectivity” gets 25."], "members": [{"member": "AcOH [acetic acid]", "note": "MoF₆ → MoF₅* + F*. Its product has a MoF₅ with no bond to the face or the layer. Whether that would stay wasn't calculated.", "r²SCAN+rVV10": -0.96, "rev-vdW-DF2": -0.2, "optB88-vdW": -0.52}, {"member": "BuPO₃H₂ [butylphosphonic acid]", "note": "[C₄H₉O₃P]H* + MoF₆ → [C₄H₉O₃P]MoF₅* + HF, where the inhibitor's group is in square brackets.", "r²SCAN+rVV10": -2.98, "rev-vdW-DF2": -1.81, "optB88-vdW": -2.28}, {"member": "BuSH [butanethiol]", "note": "MoF₆ → MoF₅* + F*. Somewhere on its path inhibitors have moved across the face, with no barrier calculated for that.", "r²SCAN+rVV10": -3.37, "rev-vdW-DF2": -2.62, "optB88-vdW": -2.91}, {"member": "EtOH [ethanol]", "note": "[C₂H₅O]* + MoF₆ → F* + [C₂H₅O]MoF₅*, where the inhibitor's group is in square brackets. Its top is a constrained structure, and no saddle. Somewhere on its path other bonds changed too, or an inhibitor was pushed up.", "r²SCAN+rVV10": -1.32, "rev-vdW-DF2": -0.43, "optB88-vdW": -0.75}, {"member": "Hacac [acetylacetone (enol)]", "note": "MoF₆ → its products* (Mo–F parted). It's taken to have no barrier, which DFT didn't test."}, {"member": "Si(nPr)(OMe)₃ [trimethoxy(propyl)silane]", "note": "MoF₆ → its products* (Mo–F parted). It's taken to have no barrier, which DFT didn't test."}, {"member": "SiMe₂(NMe₂)₂ [bis(dimethylamino)dimethylsilane]", "note": "MoF₆ → its products* (Mo–F parted). It's taken to have no barrier, which DFT didn't test."}, {"member": "SiMe₃(NMe₂) [(dimethylamino)trimethylsilane]", "note": "MoF₆ → its products* (Mo–F parted). It's taken to have no barrier, which DFT didn't test."}, {"member": "aniline", "note": "MoF₆ → MoF₅* + F*.", "r²SCAN+rVV10": -4.77, "rev-vdW-DF2": -3.92, "optB88-vdW": -4.16}, {"member": "butanal", "note": "MoF₆ → MoF₅* + F*.", "r²SCAN+rVV10": -3.47, "rev-vdW-DF2": -2.54, "optB88-vdW": -2.89}, {"member": "hexyne [3-hexyne]", "note": "MoF₆ → its products* (Mo–F parted). It's taken to have no barrier, which DFT didn't test."}, {"member": "pyridine", "note": "MoF₆ → MoF₅* + F*. Its top is a constrained structure, and no saddle. Somewhere on its path inhibitors have moved across the face, with no barrier calculated for that.", "r²SCAN+rVV10": -2.12, "rev-vdW-DF2": -1.57, "optB88-vdW": -1.91}], "agreement": {"margin": 0.1, "all methods": {"on_each_member's_sign": {"agree": 7, "disagree": 0}, "on_each_pair's_order": {"agree": 20, "disagree": 0, "too_close_to_tell": 1}}, "rev-vdW-DF2 against r²SCAN+rVV10": {"on_each_member's_sign": {"agree": 7, "disagree": 0}, "on_each_pair's_order": {"agree": 20, "disagree": 0, "too_close_to_tell": 1}, "mean_difference": 0.843, "mean_absolute_difference_as_percent_of_the_mean_size": 31.1, "mean_absolute_difference_in_changes_between_members_as_percent_of_their_mean_size": 13.8}, "optB88-vdW against r²SCAN+rVV10": {"on_each_member's_sign": {"agree": 7, "disagree": 0}, "on_each_pair's_order": {"agree": 20, "disagree": 0, "too_close_to_tell": 1}, "mean_difference": 0.51, "mean_absolute_difference_as_percent_of_the_mean_size": 18.8, "mean_absolute_difference_in_changes_between_members_as_percent_of_their_mean_size": 11.4}}}]}